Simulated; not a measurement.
{"film": "amorphous In–Ga oxide (In:Ga = 3:1)", "defect": "a doubly ionised oxygen vacancy", "series": "Oxygen vacancies in whole cells of amorphous In–Ga–Zn oxides, from film to film", "method": "Plane-wave PAW DFT in our DFT code, at the one k-point (¼, ¼, ¼) and at the film's own fixed lattice. r²SCAN found the structures, with the middle of a smooth cutoff at 330 eV in the searches and then at 540 eV. HSE06, DD-PBE0 and HISS are single points at those structures, at 510 eV. DD-PBE0 has 1/ε∞ = 0.255 of exact exchange, by the film's calculated ε∞, and HISS is a double range-separated hybrid. An even number of electrons was relaxed without spin, and then tested for a lower magnetic state in r²SCAN, but not in the hybrids. \"HSE06, relaxed\" has each structure converged again in HSE06. The search alone was at the k-point (½, ½, ½). A site is named by the metals about its O in the perfect film. A vacancy's site is the O's place that is left over when all O are matched to those by the least movement. The vacancy was relaxed at every O, and again with each near O halfway into it. Further starts came from a learned potential, which relaxed nine hard shakes at every O, and annealed the 16 lowest sites for 16 ps at up to 900 K. The neutral vacancy was relaxed at every O and about the lowest ionised forms, with metals drawn together, but had no anneal of its own, which may raise the level. A neutral form counts only if it keeps its electrons, though one that gives them to the conduction band may lie lower. A minimum or a hop wasn't kept if its atoms that move over 0.5 Å (16 or more, for a neutral form) form a chain across the cell, and so join their own images. A glass can relax for good when it's disturbed. So at low or limiting minima the defect was undone and the film relaxed, and any gain of over 0.05 eV was added back there, and at each minimum that is nearer to that film than to the first. That test can miss a gain, so a low site may still owe some of its depth to one. It can also find a gain that a form hadn't taken, which puts that form too high. A vacancy's O was put back in its own place and in other holes, 24 of them for the lowest sites. Hops between those minima were then tried in rounds, the likeliest to carry the flow first, by nudged elastic bands, and each saddle was converged and relaxed down both sides. It gets the lesser of their gains, and lies no lower than either. A converged elastic band also joins its own ends, at its top, and a low one that failed to was run longer, with twice the images. A band can step over a narrow saddle or a gain, or pass through a minimum or a hop that spans the cell, and so may join its ends too low. A minimum's chain across the cell was counted from the first film. But once the search had ended, up to two refused minima of charge +2 were tested further, if they lay over 0.05 eV under the lowest and had no chain as counted from a film that had relaxed for good. Each was kept if it stayed that low after more tests for a gain, and also after allowing for its change against plain vacancies in a cell four times as large. A gain that those tests found was also added back at any kept minimum that is nearer to its film than to every earlier one. The long-range barrier is the top of the lowest way that was found from a site to its own periodic image, over the cell's lowest site, without the zero-point energy. The diffusivity D is that of one defect in equilibrium on the whole periodic network, as the mean of three axes. The search aims at the lowest way in any direction, so D is often that of one channel, which repeats from cell to cell. Rates are from harmonic transition-state theory with quantum modes and no thermal expansion, times Skodje and Truhlar's tunnelling factor for a parabolic barrier. A prefactor is one saddle's rate divided by exp(−barrier/kT), so it includes the zero-point energy, which the barrier leaves out. Every method's rate has r²SCAN's prefactor, in which any other mode within 15 cm⁻¹ of zero counts as 15. The modes are the whole cell's, at the search's settings. A site's share of the time includes its vibrations' free energy, and a rate from the lowest site counts only for that site's share. Only the sites and saddles that matter most were converged at 540 eV, and have their own hybrids and modes. The rest keep the search's energies, moved as those moved on average, though a hybrid can reorder them by a few tenths of an eV. A linear fit of ours, of the hybrids' energies to interatomic distances, then picked any further minima of charge +2 that a hybrid might put under the lowest, and up to three of those were converged too. One was passed over if it lay in another relaxed film, or if its own or a neighbour's undoing showed a gain in r²SCAN, or by that fit one of over half its depth in a hybrid. No value is the fit's. It also picked saddles to converge, where their assumed heights made a hybrid's way across seem too low or too high. A step's free energy is never taken as lower than that of either end. Where unconverged minima more than halved D in that way, the weightiest were converged too. A missed hop would make D too low, and a missed deeper site too high. A real film also has rarer and deeper sites than one cell, and other defects that trap, so fewer defects should move more slowly there. A formation energy has the Fermi level at the same method's conduction edge, with the atoms at rest, counts O from ½O₂ and H from ½H₂, and has Kumagai and Oba's correction for a charge's images, as the mean over the cell's converged structures at that charge. The level is the Fermi level at which the lowest forms that were found at the two charges tie, wherever they lie in the cell. It's counted from that edge, so one in the gap is negative. D is the vacancy's, as the net flow of O that it carries, and not a tracer's. D at the edge is for the Fermi level at the conduction edge, if the ionised vacancy freely becomes the cell's lowest neutral one, which is assumed not to move. That one's hops would raise it, and a lower neutral form would lower it. It leaves out the charge +1, and the change in vibrations between those two. In, Ga and Zn count as bonded to O within 2.65, 2.35 and 2.5 Å, and to H within 2.45, 2.2 and 2.25. A bond to O is broken or made if it passes that by 0.15 Å on both sides.", "film's_making": "The film is modelled by 8 cubic, periodic and stoichiometric cells of 180 atoms, with no surface and no hydrogen of their own. A learned potential cooled each from a melt, at 10 K/ps from 1,900 to 700 K, at no pressure. r²SCAN relaxed the cells to zero pressure, though a cube keeps a shear stress of about 1 GPa, and aged them: it put a vacancy (neutral, and +2) or a proton at each O, or a hydride beside each metal atom, relaxed, undid that and relaxed again, and kept any form that was over 0.04 eV lower with no O–O or metal–metal bond. A wider search can still find lower ones. A sputtered or ALD film isn't made so, and its structure may differ.", "known_errors": "An ionised vacancy's change fills much of so small a cell, so one cell's figures are rough. In six cells of different compositions, r²SCAN's search went on with more starts at every O, about 65% more hops and a longer anneal at 1,000 K. That found a lower way across in three, by 0.10 to 0.32 eV, and moved the barrier by 0.13 eV (root mean square; 9%) and D at 300 °C by 0.9 of a decade. In 12 cells the lowest site and the two weightiest saddles were converged again in a cell eight times as large, in r²SCAN at the lower cutoff and with no new search. The heights of 19 saddles moved by 0.27 eV (root mean square; 19% of the mean barrier), and by up to 0.8, while 5 didn't converge. None of those cells was of lowered density. A minimum that is nearer to several relaxed films than to the first takes the greatest of their gains, which may be too much. At the search's own sites every method takes r²SCAN's gain, which the lowest has in about a third of the cells. Some of a site's depth in a hybrid may be a gain of the film's that r²SCAN lacks. The remaining tests were of single hops in such films. At the full cutoff and with opposite finite differences, 12 hops' r²SCAN prefactors moved by 0.08 of a decade (root mean square; 20%), but the harmonic approximation itself wasn't tested. At the same structures, 31 r²SCAN barriers differed in VASP by 0.05 eV (root mean square; 6%). Against the RPA at the same structures, 36 barriers of defects with H were on average 12% lower in r²SCAN, and 7 to 8% in HSE06 and DD-PBE0, while HISS's scattered by 12%. For 24 of bare vacancies, the root mean square difference was 5% in HSE06 and DD-PBE0, 10% in r²SCAN and 14% in HISS.", "lab_check": "We found no measured barrier or rate that is known to be this defect's, so these values are unchecked. Models of films' anneals and transistors' drift that were built on like calculations have missed their tests against measurements.", "cell": {"name": "cell 2", "atoms": "In54 Ga18 O108", "side_Å": 13.36, "film's_density_g/cm³": 6.51, "defects_per_cm³": "4e+20"}, "search": "784 relaxations and 630 tried hops gave 572 minima and 327 saddles that were kept. Of those, 7 sites and 9 tops were converged at 540 eV and kept, which in r²SCAN at 300 °C have 94% of the defect's time and 97% of the resistance. The main ones are given.", "lowest_sites": [{"site": "O 79 (In2Ga2)", "film's_change": {"furthest_move": "In by 1.36 Å", "move_over_0.5_Å": "4 In, 4 O and 1 Ga", "bonds_broken": "7 In–O and 1 Ga–O", "bonds_made": "5 In–O and 2 Ga–O"}, "over_the_lowest_eV": {"r²SCAN": 0.0, "HSE06": 0.0, "DD-PBE0": 0.0, "HISS": 0.0, "HSE06, relaxed": 0.0}, "share_of_the_defect's_time_in_r²SCAN": {"100 °C": "15%", "400 °C": "9%"}}, {"site": "O 106 (In2Ga)", "film's_change": {"furthest_move": "O by 1.39 Å", "move_over_0.5_Å": "4 O and 2 Ga", "bonds_broken": "1 In–O and 2 Ga–O", "bonds_made": "2 Ga–O"}, "over_the_lowest_eV": {"r²SCAN": 0.03, "HSE06": 0.18, "DD-PBE0": 0.18, "HISS": 0.39, "HSE06, relaxed": 0.17}, "share_of_the_defect's_time_in_r²SCAN": {"100 °C": "4%", "400 °C": "3%"}}, {"site": "O 79 (In2Ga2)", "film's_change": {"furthest_move": "O by 1.29 Å", "move_over_0.5_Å": "3 O and 1 In", "bonds_broken": "4 In–O", "bonds_made": "1 In–O and 2 Ga–O"}, "over_the_lowest_eV": {"r²SCAN": 0.06, "HSE06": 0.21, "DD-PBE0": 0.23, "HISS": 0.47, "HSE06, relaxed": 0.21}, "share_of_the_defect's_time_in_r²SCAN": {"100 °C": "52%", "400 °C": "46%"}}, {"site": "O 106 (In2Ga)", "film's_change": {"furthest_move": "O by 1.21 Å", "move_over_0.5_Å": "2 O and 2 Ga", "bonds_broken": "2 In–O and 2 Ga–O", "bonds_made": "3 Ga–O"}, "over_the_lowest_eV": {"r²SCAN": 0.08, "HSE06": 0.19, "DD-PBE0": 0.2, "HISS": 0.39, "HSE06, relaxed": 0.14}, "share_of_the_defect's_time_in_r²SCAN": {"100 °C": "25%", "400 °C": "31%"}}], "lowest_way_across_in_r²SCAN": {"steps": 9, "sites": "O 160 (In2Ga), O 133 (In4), O 116 (In3Ga), O 129 (In3Ga), O 137 (In4), O 106 (In2Ga), O 79 (In2Ga2), O 160 (In2Ga)"}, "limiting_steps": [{"step": "O moves into the vacancy", "top": "a saddle", "sites": ["In2Ga2", "In2Ga"], "O_moves_Å": 1.78, "film's_change": {"furthest_move": "O by 1.78 Å", "move_over_0.5_Å": "5 O and 3 In", "bonds_broken": "2 In–O and 1 Ga–O", "bonds_made": "4 In–O and 1 Ga–O"}, "moving_O's_metals": "In at 2.16 Å (6 O), In at 2.16 Å (5 O), In at 2.57 Å (6 O)", "atoms_within_3.5_Å_of_the_moving_O_xyz": "O 0.00 0.00 0.00; In -0.33 -2.13 -0.05; In -1.89 0.53 -0.89; Ga -0.08 -0.26 2.40; In 1.39 -0.15 -2.16; O 0.54 -1.96 1.89; O -1.85 -1.55 -1.42; O -1.64 2.45 -0.01; O 1.57 -2.14 -1.32; O 0.73 1.78 -2.55; O -0.56 1.51 2.84; O 3.17 -0.50 0.93; Ga 3.02 1.33 0.52; O 1.97 2.54 1.36", "imaginary_wavenumber_cm⁻¹": 207, "over_the_lowest_site_eV": {"r²SCAN": 1.55, "HSE06": 1.87, "DD-PBE0": 1.9, "HISS": 2.41, "HSE06, relaxed": 1.87}, "prefactor_from_r²SCAN's_lowest_site_THz": {"100 °C": 260.0, "200 °C": 170.0, "300 °C": 140.0, "400 °C": 120.0}, "share_of_the_network's_resistance_in_r²SCAN": {"100 °C": "89%", "400 °C": "64%"}, "sets_the_barrier_in": ["r²SCAN"]}, {"step": "O moves into the vacancy", "top": "a saddle", "sites": ["In3Ga", "In3"], "O_moves_Å": 2.23, "film's_change": {"furthest_move": "O by 2.23 Å", "move_over_0.5_Å": "4 O", "bonds_broken": "2 In–O", "bonds_made": "2 In–O"}, "moving_O's_metals": "Ga at 1.83 Å (4 O), In at 2.06 Å (5 O)", "atoms_within_3.5_Å_of_the_moving_O_xyz": "O 0.00 0.00 0.00; Ga -0.73 1.35 -0.99; In -0.87 -1.87 0.08; O 1.38 -2.19 0.27; O -1.32 0.11 -2.32; In 2.48 -0.94 -1.33; O 2.93 0.06 0.53; O -2.15 2.13 -0.05; Ga 2.22 -1.30 1.71; O -2.65 -1.16 1.11; O 0.37 2.84 -1.27; O 1.81 2.56 0.97; In -2.78 0.94 1.56", "imaginary_wavenumber_cm⁻¹": 96, "over_the_lowest_site_eV": {"r²SCAN": 1.68, "HSE06": 1.86, "DD-PBE0": 1.87, "HISS": 2.14, "HSE06, relaxed": 1.81}, "prefactor_from_r²SCAN's_lowest_site_THz": {"100 °C": 660.0, "200 °C": 530.0, "300 °C": 470.0, "400 °C": 440.0}, "share_of_the_network's_resistance_in_r²SCAN": {"100 °C": "4%", "400 °C": "22%"}}, {"step": "O moves into the vacancy", "top": "a saddle", "sites": ["In2Ga", "In2Ga2"], "O_moves_Å": 1.6, "film's_change": {"furthest_move": "O by 1.60 Å", "move_over_0.5_Å": "4 O and 1 In", "bonds_broken": "3 In–O and 1 Ga–O", "bonds_made": "2 In–O and 1 Ga–O"}, "moving_O's_metals": "In at 2.12 Å (5 O), In at 2.15 Å (6 O), In at 2.61 Å (6 O)", "atoms_within_3.5_Å_of_the_moving_O_xyz": "O 0.00 0.00 0.00; In -1.90 0.53 -0.78; In -0.32 -2.13 0.00; Ga -0.08 -0.25 2.48; In 1.21 -0.28 -2.30; O -1.83 -1.54 -1.40; O 0.54 -1.93 1.94; O 1.56 -2.16 -1.32; O -1.76 2.45 0.14; O 0.92 1.79 -2.44; O 3.11 -0.49 0.98; O -0.57 1.52 2.93; Ga 3.03 1.35 0.63", "imaginary_wavenumber_cm⁻¹": 216, "over_the_lowest_site_eV": {"r²SCAN": 1.59, "HSE06": 1.75, "DD-PBE0": 1.76, "HISS": 2.04, "HSE06, relaxed": 1.76}, "prefactor_from_r²SCAN's_lowest_site_THz": {"100 °C": 80.0, "200 °C": 65.0, "300 °C": 58.0, "400 °C": 54.0}, "share_of_the_network's_resistance_in_r²SCAN": {"100 °C": "5%", "400 °C": "4%"}, "sets_the_barrier_in": ["HSE06", "DD-PBE0", "HSE06, relaxed"]}, {"step": "the film rearranges about the defect", "top": "a saddle", "sites": ["In3Ga"], "O_moves_Å": 0.57, "film's_change": {"furthest_move": "In by 1.60 Å", "move_over_0.5_Å": "2 In and 4 O", "bonds_broken": "5 In–O and 1 Ga–O", "bonds_made": "3 In–O and 1 Ga–O"}, "moving_O's_metals": "Ga at 1.86 Å (4 O), In at 2.18 Å (4 O), In at 2.19 Å (6 O)", "atoms_within_3.5_Å_of_the_moving_O_xyz": "O 0.00 0.00 0.00; Ga -1.44 0.62 1.00; In 0.14 -2.15 0.34; In 0.42 1.06 -1.88; O 1.11 -1.68 2.07; O -1.55 -0.42 2.61; O -1.48 2.40 1.22; O 1.24 2.87 -0.44; O -3.14 0.17 0.47; O -0.85 -0.18 -3.07; O 1.82 -0.66 -2.56; In 2.10 0.37 2.44; O -1.10 2.57 -1.79; O -1.83 -2.73 0.70; O 0.29 -3.05 -1.44", "imaginary_wavenumber_cm⁻¹": 50, "over_the_lowest_site_eV": {"r²SCAN": 1.86, "HSE06": 1.8, "DD-PBE0": 1.82, "HISS": 1.89, "HSE06, relaxed": 1.78}, "prefactor_from_r²SCAN's_lowest_site_THz": {"100 °C": 9.3, "200 °C": 10.0, "300 °C": 11.0, "400 °C": 11.0}, "share_of_the_network's_resistance_in_r²SCAN": {"100 °C": "0%", "400 °C": "0%"}, "sets_the_barrier_in": ["HISS"]}], "long-range_barrier_eV": {"r²SCAN": 1.55, "HSE06": 1.75, "DD-PBE0": 1.76, "HISS": 1.89, "HSE06, relaxed": 1.76}, "its_range_across_methods": {"eV": 0.34, "percent_of_their_mean": 20}, "that_barrier_plus_the_lowest_site's_formation_energy_eV": {"r²SCAN": 2.74, "HSE06": 3.0, "DD-PBE0": 3.67, "HISS": 4.06, "HSE06, relaxed": 3.16}, "plainly_relaxed_vacancies_over_the_lowest_site_in_r²SCAN_eV": {"least": 0.06, "median": 1.75}, "level_(+2/0)_between_the_lowest_forms,_from_the_conduction_edge_eV": {"r²SCAN": 0.66, "HSE06": 0.56, "DD-PBE0": 0.25, "HISS": 0.35, "HSE06, relaxed": 0.48}, "diffusivity": {"100 °C": {"log10_of_D_in_cm²/s": {"r²SCAN": -21.5, "HSE06": -23.8, "DD-PBE0": -24.0, "HISS": -26.7, "HSE06, relaxed": -23.7}, "range_in_decades": 5.1, "log10_of_D_at_the_edge": "the same"}, "200 °C": {"log10_of_D_in_cm²/s": {"r²SCAN": -17.3, "HSE06": -18.9, "DD-PBE0": -19.0, "HISS": -21.1, "HSE06, relaxed": -18.8}, "range_in_decades": 3.8, "log10_of_D_at_the_edge": "the same"}, "300 °C": {"log10_of_D_in_cm²/s": {"r²SCAN": -14.6, "HSE06": -15.7, "DD-PBE0": -15.8, "HISS": -17.4, "HSE06, relaxed": -15.6}, "range_in_decades": 2.9, "log10_of_D_at_the_edge": "the same"}, "400 °C": {"log10_of_D_in_cm²/s": {"r²SCAN": -12.6, "HSE06": -13.5, "DD-PBE0": -13.5, "HISS": -14.8, "HSE06, relaxed": -13.4}, "range_in_decades": 2.2, "log10_of_D_at_the_edge": "the same"}}, "Arrhenius_fit_of_D": {"activation_energy_eV": {"r²SCAN": 1.48, "HSE06": 1.72, "DD-PBE0": 1.74, "HISS": 1.96, "HSE06, relaxed": 1.71}, "log10_of_D0_in_cm²/s": {"r²SCAN": -1.6, "HSE06": -0.5, "DD-PBE0": -0.5, "HISS": -0.2, "HSE06, relaxed": -0.5}}, "notes": ["The defect was undone at 42 minima of charge +2, and gains of up to 0.18 eV were added back at 31 of all 572."], "run_times": ["rough r²SCAN relaxations of a search, in our DFT code, 149 runs (180 atoms): 69 to 4,088 s each on 4 vCPUs (AMD EPYC, Intel Xeon).", "rough r²SCAN searches for saddles, from guesses or nudged elastic bands, with their descents, in our DFT code, 454 runs (179 atoms): 122 to 6,767 s each on 4 vCPUs (AMD EPYC, Intel Xeon).", "rough r²SCAN nudged elastic bands with twice the images, and their saddles and descents, in our DFT code (179 atoms): 2,960 s on 8 vCPUs (Intel Xeon).", "rough r²SCAN relaxations of a search, in our DFT code, 19 runs (180 atoms): 43 to 944 s each on 8 vCPUs (AMD EPYC, Intel Xeon).", "r²SCAN relaxation and single point, in our DFT code, 8 runs (179 atoms): 193 to 723 s each on 8 vCPUs (AMD EPYC, Intel Xeon).", "single points in HSE06, DD-PBE0, HISS, with the search for lower states, in our DFT code, 16 runs (179 atoms): 41 to 72 s each on one H100.", "HSE06 relaxation and single point, in our DFT code, 8 runs (179 atoms): 23 to 38 s each on one H100.", "the whole cell's rough r²SCAN force constants, by finite differences, in our DFT code, 15 runs (179 atoms): 147 to 197 s each on one H100.", "r²SCAN saddle search and single point, in our DFT code, 8 runs (179 atoms): 241 to 1,143 s each on 8 vCPUs (AMD EPYC, Intel Xeon).", "HSE06 saddle search and single point, in our DFT code, 8 runs (179 atoms): 32 to 48 s each on one H100.", "the molecule O₂ in each method, in our DFT code (2 atoms): 43 s on one H200."]}